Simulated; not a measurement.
{"series": "Adsorption of the compounds M(NMe2)4 on bare monoclinic HfO₂(-111)", "what_changes": "the central atom M", "about": "These values are gathered from the members' own records, and the series may have further members that aren't given here. A pair of members is compared in the methods that have both. The methods disagree on it if two put it in opposite orders, each by more than any stated margin, and it's otherwise too close to tell if one is within that margin. Signs are counted likewise. A percentage is null where the mean size is within the margin. Agreement between methods doesn't show that they're right.", "quantities": [{"quantity": "adsorption energy, in eV", "methods_and_checks": ["Plane-wave PAW DFT, with one adsorbate in a periodic slab's cell. A learned potential proposed the poses, r²SCAN+rVV10 relaxed the best, and the other functionals took its lowest structure, which they relaxed again on metals and left as it was elsewhere, so another form may be lower in them. Each value is for the lowest structure found in which the adsorbate stays whole, counted from the clean slab and the free adsorbate, and is negative for binding. A member that reacted in every start, or in effect in its lowest structure, is missing. Reactions weren't searched for and no barrier was calculated, so a member with no remark on a lower product may be only metastable too. Members can also differ in their cell, as each one's coverage shows, and unlike surfaces in their slab's thickness and in how fully they're ended."], "members": [{"member": "Zr(NMe2)4", "note": "0.8 per nm²; Zr bonded to the surface's O at 2.18 Å; its class is unchecked against measurements", "r²SCAN+rVV10": -3.87, "rev-vdW-DF2": -3.16, "RPBE-D3": -3.02, "HSE06-D3": -4.03, "ωB97M-V": -4.21}, {"member": "Sn(NMe2)4", "note": "0.8 per nm²; N bonded to the surface's Hf at 2.28 Å; its class is unchecked against measurements", "r²SCAN+rVV10": -3.48, "rev-vdW-DF2": -2.78, "RPBE-D3": -2.68, "HSE06-D3": -3.51, "ωB97M-V": -3.61}, {"member": "Hf(NMe2)4", "note": "0.8 per nm²; Hf bonded to the surface's O at 2.17 Å; its class is unchecked against measurements", "r²SCAN+rVV10": -3.91, "rev-vdW-DF2": -3.16, "RPBE-D3": -3.05, "HSE06-D3": -4.05, "ωB97M-V": -4.24}], "agreement": {"margin": 0.05, "all methods": {"on_each_member's_sign": {"agree": 3, "disagree": 0}, "on_each_pair's_order": {"agree": 2, "disagree": 0, "too_close_to_tell": 1}}, "rev-vdW-DF2 against r²SCAN+rVV10": {"on_each_member's_sign": {"agree": 3, "disagree": 0}, "on_each_pair's_order": {"agree": 2, "disagree": 0, "too_close_to_tell": 1}, "mean_difference": 0.72, "mean_absolute_difference_as_percent_of_the_mean_size": 19.2, "mean_absolute_difference_in_changes_between_members_as_percent_of_their_mean_size": 11.6}, "RPBE-D3 against r²SCAN+rVV10": {"on_each_member's_sign": {"agree": 3, "disagree": 0}, "on_each_pair's_order": {"agree": 2, "disagree": 0, "too_close_to_tell": 1}, "mean_difference": 0.837, "mean_absolute_difference_as_percent_of_the_mean_size": 22.3, "mean_absolute_difference_in_changes_between_members_as_percent_of_their_mean_size": 14.0}, "HSE06-D3 against r²SCAN+rVV10": {"on_each_member's_sign": {"agree": 3, "disagree": 0}, "on_each_pair's_order": {"agree": 2, "disagree": 0, "too_close_to_tell": 1}, "mean_difference": -0.11, "mean_absolute_difference_as_percent_of_the_mean_size": 2.9, "mean_absolute_difference_in_changes_between_members_as_percent_of_their_mean_size": 30.2}, "ωB97M-V against r²SCAN+rVV10": {"on_each_member's_sign": {"agree": 3, "disagree": 0}, "on_each_pair's_order": {"agree": 2, "disagree": 0, "too_close_to_tell": 1}, "mean_difference": -0.267, "mean_absolute_difference_as_percent_of_the_mean_size": 7.1, "mean_absolute_difference_in_changes_between_members_as_percent_of_their_mean_size": 48.8}}}]}